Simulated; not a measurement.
{"formula": "LiCmTi2O6", "space_group": "Pmc2_1", "property": "effective masses", "method": {"name": "r²SCAN without spin–orbit coupling or phonons, as the bare bands' conductivity masses, averaged over each edge's carriers at 300 K", "program": "The DFT code and BoltzTraP2 26.3.1"}, "notes": ["A carrier's mass is the harmonic mean over directions.", "The distance to the next band is the least at one k-point, among the states within 0.1 eV of the edge.", "The moments are held in their order, which a real crystal may have lost at 300 K. Another order, even of nearly the same energy, can halve or double a heavy mass.", "Values are capped at 50 mₑ. A heavier mass is only rough, and the interpolation's noise can make it far too light.", "In reality an actinide's 5f bands are much changed by spin–orbit coupling and by correlation, which are left out, so the figures for any edge that is made of them are only a rough guide.", "Coordinates of k are in the reciprocal axes of the conventional cell.", "The remaining notes are on the crystal's structure and ground state.", "Nearly all the compounds of Cm from which the hull is built are copies of like elements' compounds, so a missing competing phase is likelier than usual.", "The gap in r²SCAN is typically 20 to 30% too narrow, by our tests.", "With spin–orbit coupling a gap in r²SCAN is usually too narrow, so it needn't be nearer the real one than the gap without.", "r²SCAN can choose the wrong magnetic order, or give one to a crystal that really has none."], "caution": "Some of these results are doubtful; see the notes after them.", "structure": {"cell": {"a": 7.596, "b": 5.311, "c": 5.543}, "sites": [["Li", "2a", 0, 0.2088, 0], ["Cm", "2b", 0.5, 0.2335, 0.0735], ["Ti", "4c", 0.2337, 0.2642, 0.6], ["O", "2a", 0, 0.1515, 0.6302], ["O", "2b", 0.5, 0.3323, 0.6512], ["O", "4c", 0.2118, 0.4397, 0.9369], ["O", "4c", 0.3004, 0.0437, 0.353]], "relaxed_in": "r²SCAN", "starting_structure": "a guess, made by putting other elements into another crystal's structure, with its cell estimated from like compounds, by learned potentials and a fit to DFT's volumes"}, "values": {"electron_mass_mₑ": 3.8, "electron_masses_by_direction_mₑ": {"along b": 3.2, "along c": 3.4, "along a": 5.4}, "electron_density_of_states_mass_mₑ": 6.2, "effective_density_of_conduction_states_at_300_K_per_cm3": 3.9e+20, "conduction_bottom_at": "near k = (0, 0.13, 0.13)", "distance_to_the_next_conduction_band_of_its_spin_eV": 0.02, "hole_mass_mₑ": 7.6, "hole_masses_by_direction_mₑ": {"along b": 3.0, "along c": 23, "along a": "over 50"}, "hole_density_of_states_mass_mₑ": 10, "effective_density_of_valence_states_at_300_K_per_cm3": 8.4e+20, "valence_top_at": "zone-boundary point k = (0.5, 0, 0.5)", "distance_to_the_next_valence_band_of_its_spin_eV": 0.09}, "ground_state": {"method": "r²SCAN", "program": "dft", "energy_above_hull_meV_per_atom": 7, "magnetic_order": "antiferromagnetic"}, "notes_on_the_results": {"notes": ["The conduction band comes within 0.02 eV of its bottom at a point near k = (0, 0.14, 0.14) too.", "Holes, whose edge lies at the zone-boundary point k = (0.5, 0, 0.5): 2.98 mₑ along b, 22.7 along c and 71 along a, with a harmonic mean of 7.61. Their density-of-states mass, with all bands and valleys, is 10.4 mₑ. At the edge's own wavevector, the next band of its spin lies 0.22 eV lower. Among the states within 0.1 eV of the edge, that vertical distance falls to about 0.09 eV."], "on_the_method": {"known_error": "We have no test on magnets or on bands as narrow as its electrons' and holes', whose masses depend strongly on the functional, and whose real carriers often hop as small polarons."}}, "run_times": {"this_property": ["r²SCAN single point with band energies, 6 runs (20 atoms, 200 k-points, spin-polarised): from 2.1 min (bands at 1 k-point) to 6.8 min (bands at 320 k-points) on 16 vCPUs (Intel Xeon), summing to 21 min.", "BoltzTraP2, band interpolation and Boltzmann transport (20 atoms, 20 bands, 582 irreducible k-points): 10 s on 4 vCPUs (AMD EPYC).", "Together these used 5.7 vCPU-hours."]}}